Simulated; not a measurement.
{"title": "Cl dissolved in NbO-type WN, between its sites and at its vacancies", "series": ["Cl in conducting nitrides, at vacancies", "Cl in conducting nitrides, between the sites", "Light impurities in NbO-type WN, at N vacancies", "Light impurities in NbO-type WN, at W vacancies", "Light impurities in NbO-type WN, between the sites"], "method": "Plane-wave PAW DFT in VASP 6.6.1, in a neutral periodic cell of the ideal crystal, of fixed size, with no spin–orbit coupling. The supercells have no spin, though PBEsol tested the guest's main structures for a moment. The learned potentials PET-OMat-S 1.0 and PET-MAD-S 1.6 proposed structures and shaped the optimiser's steps, and give none of the values. r²SCAN relaxed them with quicker settings: a coarse 2×2×2 k-mesh, a smearing of 0.2 eV, a cutoff of 400 eV, and softer PAW datasets, some with fewer semicore shells. Those also gave the guest's force constants, by central differences with the host held still. Its final energies are single points at 500 eV, with the recommended or harder datasets, on a 5×5×5 mesh in the coarse mesh's density (Harris's energy), extrapolated from a smearing of 0.1 eV to none. For those each structure was given any symmetry that it had within 0.1 Å, and stretched to those datasets' lattice, which was relaxed at 800 eV. r²SCAN+rVV10, PBEsol and RPBE gave single points at those structures on the coarse mesh, stretched to each one's own lattice (for r²SCAN+rVV10 only to first order, by the pressure), and take r²SCAN's correction for the mesh and its force constants. Each relaxed its own gases and elements.", "search": "Each potential relaxed the guest from starts all over the crystal and within 2.8 Å of each vacancy, and shook the lowest forms. Forms with a neighbour of another element in the vacancy, and the guest at that neighbour's site, were also sought. r²SCAN screened the unlike low ones by single points, and relaxed the likeliest. A lower form can be missed, and the guest meets no other defect or guest. Twenty random cases were searched again, harder and from another seed but with the same potentials. They gave no lower interstitial, and one trap that was 0.04 eV lower. ", "definitions": "A solution energy is that of putting one guest atom in the crystal, in the lowest form found, and is positive where that costs energy. It's static unless it has the zero-point energies, of the guest and the gas alone. At a vacancy the guest may take the empty site or lie beside it, and the removed atom joins its own pure element (N₂ gas; body-centred cubic W), so those energies are lower in a crystal that is poor in that element, and the sites are not for one equilibrium. A binding energy is that gained when an interstitial guest meets a vacancy that is already there. A solubility is the guests per host atom in equilibrium with 1 bar of each named gas, for an ideal gas and guests that don't meet. Above about −2 it only says how far the guest's activity must fall for the solution to be dilute, and any compound that the guest forms with the host would cap it. Values at a temperature count the guest's own harmonic vibrations and its equivalent places, but not the host's vibrations, expansion, melting or changes of phase, which can be worth a decade or two. A relaxation volume is the defect's swelling of the crystal at a fixed shape: the rise in the cell's pressure times its volume, over the bulk modulus for an even scaling of the perfect crystal. A free crystal's can differ much where the crystal is anisotropic or its atoms shift under pressure, and a small one even in sign. The strain energy is roughly what the even swelling would release, and hasn't been taken off.", "known_errors": "We found no sound measurement for this sort of guest and host, so these values are unchecked. In tests, a still finer mesh moved solution and binding energies by up to 0.07 eV (6%) in eight cases, harder datasets at 600 eV by up to 0.04 eV (1%) in six, and a self-consistent density moved five solution energies by up to 0.03 eV (1%). Seventeen metals' vacancies were within 3% of a second program's. The fine mesh's own correction can be 0.6 eV (20 to 60%), so the other methods, which borrow it, aren't wholly independent. The cell's size wasn't tested. Relaxation volumes come from the coarse mesh, and were up to 12% off for five interstitials, and probably about 20% for copper's vacancy, though one doubtful test gave 50%.", "doubts": ["Some of these results are doubtful; see the notes after them."], "host": {"name": "NbO-type WN", "structure": "NbO type, which is rock salt with ordered vacancies on a quarter of both sites", "space_group": "Pm-3m (221)", "r²SCAN lattice constants, Å": [4.107, 4.107, 4.107], "r²SCAN bulk modulus, under a uniform stretch with no relaxation, GPa": 372, "supercell": "96 sites, about 12 Å or more from their images", "formation energy, eV per atom": {"r²SCAN": -0.45, "r²SCAN+rVV10": -0.51, "PBEsol": -0.54, "RPBE": -0.23}, "r²SCAN mean Bader charges, e": {"W": 1.46, "N": -1.46}}, "forms": {"as an interstitial": {"solution energy, eV": {"from Cl₂ gas": {"static": {"r²SCAN": 2.99, "r²SCAN+rVV10": 2.83, "PBEsol": 2.98, "RPBE": 3.61}, "with zero-point energies": {"r²SCAN": 3.04, "r²SCAN+rVV10": 2.88, "PBEsol": 3.03, "RPBE": 3.66}}, "from HCl, leaving H₂": {"static": {"r²SCAN": 3.97, "r²SCAN+rVV10": 3.8, "PBEsol": 3.92, "RPBE": 4.52}, "with zero-point energies": {"r²SCAN": 3.98, "r²SCAN+rVV10": 3.82, "PBEsol": 3.93, "RPBE": 4.54}}}, "agreement": "r²SCAN, r²SCAN+rVV10, PBEsol and RPBE put the static solution energy from Cl₂ gas from 2.83 to 3.61 eV, a spread of 26% of r²SCAN's value.", "log₁₀ of the solubility in this form": {"under Cl₂": {"100 °C": {"r²SCAN": -45.1, "r²SCAN+rVV10": -43.0, "PBEsol": -44.9, "RPBE": -53.5}, "400 °C": {"r²SCAN": -26.9, "r²SCAN+rVV10": -25.7, "PBEsol": -26.8, "RPBE": -31.5}, "800 °C": {"r²SCAN": -18.4, "r²SCAN+rVV10": -17.6, "PBEsol": -18.3, "RPBE": -21.3}}, "under HCl and H₂": {"100 °C": {"r²SCAN": -58.4, "r²SCAN+rVV10": -56.2, "PBEsol": -57.7, "RPBE": -65.9}, "400 °C": {"r²SCAN": -34.5, "r²SCAN+rVV10": -33.2, "PBEsol": -34.1, "RPBE": -38.6}, "800 °C": {"r²SCAN": -23.2, "r²SCAN+rVV10": -22.5, "PBEsol": -23.0, "RPBE": -25.9}}}, "r²SCAN's lowest form": {"form": "The guest is on a site of N, 0.02 Å from its centre. An atom of N (5.0 Å from the guest) lies off the sites, or shares one.", "guest's nearest atoms' distances, Å": {"W": [2.32, 2.32, 2.32, 2.32], "N": [2.89, 2.89, 2.89, 2.89, 2.91, 2.91, 2.92, 2.92]}, "guest's Bader charge, e": -0.79, "guest's Bader volume, Å³": 15.0, "quanta of the guest's vibrations, meV": [18, 56, 57], "relaxation volume, Å³": 15.0, "strain energy of the fixed cell, eV": 0.23, "atoms around the guest (x y z from it, Å)": "W -0.01 -0.02 -2.32; W -2.32 -0.02 -0.01; W 2.32 -0.02 0.01; W 0.01 -0.02 2.32; N 0.00 2.01 -2.07; N -2.07 2.01 0.00; N 2.08 2.01 0.00; N 0.00 2.01 2.08; N 0.00 -2.05 -2.07; N -2.07 -2.05 0.00; N 2.07 -2.05 0.01; N 0.01 -2.05 2.07; W 2.07 -1.91 2.07"}}, "at the N vacancy": {"lone vacancy's formation energy, eV": {"r²SCAN": 3.07, "r²SCAN+rVV10": 3.27, "PBEsol": 3.22, "RPBE": 2.43}, "solution energy, with the making of the vacancy, eV": {"from Cl₂ gas": {"static": {"r²SCAN": 2.96, "r²SCAN+rVV10": 2.95, "PBEsol": 2.94, "RPBE": 2.89}, "with zero-point energies": {"r²SCAN": 3.01, "r²SCAN+rVV10": 3.0, "PBEsol": 2.99, "RPBE": 2.93}}, "from HCl, leaving H₂": {"static": {"r²SCAN": 3.93, "r²SCAN+rVV10": 3.92, "PBEsol": 3.88, "RPBE": 3.79}, "with zero-point energies": {"r²SCAN": 3.95, "r²SCAN+rVV10": 3.93, "PBEsol": 3.9, "RPBE": 3.81}}}, "binding energy, eV": {"static": {"r²SCAN": 3.1, "r²SCAN+rVV10": 3.15, "PBEsol": 3.26, "RPBE": 3.16}, "with zero-point energies": {"r²SCAN": 3.1, "r²SCAN+rVV10": 3.15, "PBEsol": 3.26, "RPBE": 3.16}}, "agreement": "r²SCAN, r²SCAN+rVV10, PBEsol and RPBE put the static binding energy from 3.10 to 3.26 eV, a spread of 5% of r²SCAN's value.", "log₁₀ of the vacancies per host atom that would trap half of the guests": {"100 °C": {"r²SCAN": -41.3, "r²SCAN+rVV10": -42.0, "PBEsol": -43.4, "RPBE": -42.1}, "400 °C": {"r²SCAN": -22.6, "r²SCAN+rVV10": -23.0, "PBEsol": -23.8, "RPBE": -23.1}, "800 °C": {"r²SCAN": -14.0, "r²SCAN+rVV10": -14.2, "PBEsol": -14.7, "RPBE": -14.2}}, "in r²SCAN": {"form": "The guest is on a site of N, 0.0 Å from its centre.", "guest's nearest atoms' distances, Å": {"W": [2.32, 2.32, 2.32, 2.32], "N": [2.9, 2.9, 2.9, 2.9, 2.9, 2.9, 2.9, 2.9]}, "guest's Bader charge, e": -0.79, "guest's Bader volume, Å³": 15.0, "quanta of the guest's vibrations, meV": [17, 57, 57], "relaxation volume, Å³": 11.1, "strain energy of the fixed cell, eV": 0.13, "atoms around the guest (x y z from it, Å)": "W 2.32 0.00 0.00; W 0.00 2.32 0.00; W -2.32 0.00 0.00; W 0.00 -2.32 0.00; N 2.07 0.00 2.03; N -2.07 0.00 -2.03; N 0.00 2.07 2.03; N 0.00 -2.07 -2.03; N -2.07 0.00 2.03; N 0.00 -2.07 2.03; N 2.07 0.00 -2.03; N 0.00 2.07 -2.03"}}, "at the W vacancy": {"lone vacancy's formation energy, eV": {"r²SCAN": 4.09, "r²SCAN+rVV10": 4.27, "PBEsol": 4.54, "RPBE": 3.71}, "solution energy, with the making of the vacancy, eV": {"from Cl₂ gas": {"static": {"r²SCAN": 3.04, "r²SCAN+rVV10": 3.0, "PBEsol": 3.43, "RPBE": 3.42}, "with zero-point energies": {"r²SCAN": 3.08, "r²SCAN+rVV10": 3.04, "PBEsol": 3.47, "RPBE": 3.47}}, "from HCl, leaving H₂": {"static": {"r²SCAN": 4.02, "r²SCAN+rVV10": 3.97, "PBEsol": 4.37, "RPBE": 4.33}, "with zero-point energies": {"r²SCAN": 4.03, "r²SCAN+rVV10": 3.98, "PBEsol": 4.38, "RPBE": 4.35}}}, "binding energy, eV": {"static": {"r²SCAN": 4.04, "r²SCAN+rVV10": 4.1, "PBEsol": 4.09, "RPBE": 3.9}, "with zero-point energies": {"r²SCAN": 4.04, "r²SCAN+rVV10": 4.11, "PBEsol": 4.1, "RPBE": 3.9}}, "agreement": "r²SCAN, r²SCAN+rVV10, PBEsol and RPBE put the static binding energy from 3.90 to 4.10 eV, a spread of 5% of r²SCAN's value.", "log₁₀ of the vacancies per host atom that would trap half of the guests": {"100 °C": {"r²SCAN": -54.9, "r²SCAN+rVV10": -55.7, "PBEsol": -55.6, "RPBE": -53.0}, "400 °C": {"r²SCAN": -30.5, "r²SCAN+rVV10": -31.0, "PBEsol": -31.0, "RPBE": -29.5}, "800 °C": {"r²SCAN": -19.3, "r²SCAN+rVV10": -19.6, "PBEsol": -19.5, "RPBE": -18.6}}, "in r²SCAN": {"form": "The guest is on a site of N, 0.29 Å from its centre. Site with no atom of its own within 0.7 Å: W (1.8 Å from the guest). An atom of N (2.8 Å from the guest) lies off the sites, or shares one.", "guest's nearest atoms' distances, Å": {"W": [2.32, 2.33, 2.43], "N": [2.75, 2.75, 2.81, 2.9, 2.9, 2.96, 2.96]}, "guest's Bader charge, e": -0.63, "guest's Bader volume, Å³": 16.5, "quanta of the guest's vibrations, meV": [25, 37, 58], "relaxation volume, Å³": 7.7, "strain energy of the fixed cell, eV": 0.06, "atoms around the guest (x y z from it, Å)": "W -0.35 -2.29 0.00; W -0.39 2.29 0.00; W -2.43 0.05 0.00; N 1.76 0.01 2.10; N 1.76 0.01 -2.10; N 1.76 2.20 0.00; N -0.28 -2.05 -2.04; N -0.28 -2.05 2.04; N -0.28 2.12 2.05; N -0.28 2.12 -2.05; N -2.32 0.04 -2.03; N -2.32 0.04 2.03; W 1.78 -1.97 -2.10; W 1.78 -1.97 2.10; W 1.78 1.96 2.16; W 1.78 1.96 -2.16"}}}, "notes_on_the_results": {"doubts": ["This crystal has empty places, and in the lowest interstitial at least one of its atoms has left its own site, which may take a high barrier. The values assume that such an atom stays near, though it may go off altogether and leave the guest with a vacancy. By the quicker settings, the guest in the undisturbed crystal lies about 5.0 eV higher, and would have a higher solution energy, a stronger binding to vacancies and perhaps a lower barrier, by up to that much."]}, "run_times": ["a perfect crystal, relaxed in r²SCAN in VASP, 3 runs (1 to 6 atoms): 75 to 415 s each on 32 vCPUs (AMD EPYC).", "a perfect crystal, relaxed in PBEsol in VASP, 2 runs (1 to 6 atoms): 55 to 109 s each on 32 vCPUs (AMD EPYC).", "a perfect crystal, relaxed in RPBE in VASP, 2 runs (1 to 6 atoms): 168 to 188 s each on 32 vCPUs (AMD EPYC).", "a perfect crystal, relaxed in r²SCAN+rVV10 in VASP, 2 runs (1 to 6 atoms): 73 to 269 s each on 32 vCPUs (AMD EPYC).", "a reference gas, relaxed in r²SCAN in VASP, with its vibrations, 4 runs (2 atoms): 197 to 351 s each on 16 vCPUs (AMD EPYC).", "a reference gas, relaxed in PBEsol in VASP, with its vibrations, 4 runs (2 atoms): 118 to 195 s each on 16 vCPUs (AMD EPYC).", "a reference gas, relaxed in RPBE in VASP, with its vibrations, 4 runs (2 atoms): 90 to 185 s each on 16 vCPUs (AMD EPYC).", "a reference gas, relaxed in r²SCAN+rVV10 in VASP, with its vibrations, 4 runs (2 atoms): 550 to 1,448 s each on 16 vCPUs (AMD EPYC).", "single points in r²SCAN and r²SCAN+rVV10 in VASP, with Bader charges by critic2, and r²SCAN's levels on the fine mesh, 10 runs (95 to 97 atoms): 2,081 to 13,244 s each on 32 vCPUs (AMD EPYC, Intel Xeon).", "a PBEsol single point in VASP, on the coarse mesh, 10 runs (95 to 97 atoms): 477 to 863 s each on 16 vCPUs (AMD EPYC, Intel Xeon).", "a RPBE single point in VASP, on the coarse mesh, 10 runs (95 to 97 atoms): 640 to 1,710 s each on 16 vCPUs (AMD EPYC, Intel Xeon).", "a search for forms and paths with the learned potential PET-OMat-S 1.0, which only proposes structures (97 atoms): 1,866 s on 8 vCPUs (AMD EPYC).", "a search for forms and paths with the learned potential PET-MAD-S 1.6, which only proposes structures (97 atoms): 2,115 s on 8 vCPUs (AMD EPYC).", "the choice of the next runs, with any further paths from the learned potential PET-OMat-S 1.0, 25 runs: 5 to 432 s each on 4 vCPUs (AMD EPYC, Intel Xeon).", "a r²SCAN single point in VASP, to screen a proposed structure, 97 runs (95 to 97 atoms): 427 to 1,439 s each on 16 vCPUs (AMD EPYC, Intel Xeon).", "a r²SCAN relaxation in VASP, with the guest's force constants, 13 runs (96 to 97 atoms): 1,614 to 3,675 s each on 32 vCPUs (AMD EPYC, Intel Xeon).", "a r²SCAN search for a saddle in VASP, with the guest's force constants and a descent to its ends, 7 runs (97 atoms): 1,875 to 8,171 s each on 32 vCPUs (AMD EPYC, Intel Xeon).", "a r²SCAN search for a saddle in VASP, from an elastic band, with the guest's force constants and a descent to its ends (97 atoms): 27,490 s on 32 vCPUs (AMD EPYC).", "PBEsol single points in VASP, with and without spin, 4 runs (96 to 97 atoms): 1,125 to 1,608 s each on 16 vCPUs (AMD EPYC, Intel Xeon).", "a search for single sites' forms with the learned potential PET-MAD-S 1.6, which only proposes structures, 2 runs (95 atoms): 425 to 642 s each on 4 vCPUs (AMD EPYC).", "a search for single sites' forms with the learned potential PET-OMat-S 1.0, which only proposes structures, 2 runs (95 atoms): 342 to 377 s each on 4 vCPUs (AMD EPYC).", "a r²SCAN relaxation in VASP, 2 runs (95 atoms): 1,080 to 1,667 s each on 32 vCPUs (AMD EPYC).", "a search for the guest's forms at a vacancy with the learned potential PET-OMat-S 1.0, which only proposes structures, 4 runs (96 atoms): 124 to 227 s each on 8 vCPUs (AMD EPYC).", "a search for the guest's forms at a vacancy with the learned potential PET-MAD-S 1.6, which only proposes structures, 2 runs (96 atoms): 188 to 204 s each on 8 vCPUs (AMD EPYC)."]}